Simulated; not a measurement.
{"property": "segregation of a dopant, solute or vacancy to a planar fault", "host": "Cu", "host_structure": "fcc", "fault": "top of the slip by 1/2[1 -1 0] on (1 1 0)", "guest": "Fe on a site of Cu", "series": ["Guests on sites of Cu at the top of the slip by 1/2[1 -1 0] on (1 1 0) in fcc Cu"], "definition": "A segregation energy is that of the cell with the guest at a site, less that with it at the reference, 10.8 Å from the fault's middle. A negative one means that the fault binds the guest. The crystal has slipped by 0.50 of the vector, where its energy is highest, so a negative one lowers the barrier to slip.", "method": "r²SCAN, with plane waves and PAW, in a fixed periodic cell of 136 sites, in which the faults lie 22 Å apart and the guest 8.8 Å from its images. The learned potential PET-MAD, which knows no charge, relaxed 15 starts, with the guest or its neighbours pushed off each site. r²SCAN relaxed every atom, from each ideal site, keeping each start's symmetry, with each atomic plane's centre held sideways. The plane waves faded out smoothly about a cutoff of 510 eV, with Gaussian smearing of 0.2 eV, and energies are taken to zero width. It was relaxed on 4×4×1 k-points, and its energy is on 7×7×2. The DFT code's search for lower electronic states ran on each final structure, on the coarser mesh, and included magnetic ones. PBEsol and RPBE repeated the main sites as single points on r²SCAN's structures, at 390 and 390 eV. The structures were scaled by 0.997 for PBEsol and 1.027 for RPBE, which brings the pure host to that functional's own volume. There is no spin–orbit coupling, and no vibration or temperature. Neighbours are listed out to 3.08 Å, or to 1.22 times the nearest one's distance if that is more.", "known_errors": "These segregation energies haven't been checked against measurements. Wider or longer cells, or denser k-meshes, moved the energies of ten substitutional solutes in nonmagnetic elemental metals by 0.005 eV (5%) on average, and at most by 0.02. Larger cells weren't tried in compounds. A search with three times the starts and no symmetry changed one of 13 cases drawn at random, none of them an interstitial, by over 0.01 eV. That was Ni in TiN, by 0.06, which can leave its site in several directions. A metal's expansion is an estimate, corrected by the finer mesh's stress and a guessed stiffness, and can differ by 0.05 Å from its relaxed structure's.", "segregation_energy_on_the_site_nearest_the_fault's_middle_eV": {"r2SCAN": -0.023, "PBEsol": 0.089, "RPBE": 0.047}, "agreement": "The methods disagree on the sign. They span 0.112, or 211% of their mean size.", "sites": [{"height_ang": -0.75, "segregation_energy_eV": {"r2SCAN": -0.023, "PBEsol": 0.089, "RPBE": 0.047}, "r2SCAN": {"without_the_guest": {"neighbours_ang": "2 Cu at 2.328, 1 Cu at 2.465, 4 Cu at 2.476, 2 Cu at 2.528, 2 Cu at 2.932", "bader_charge_e": -0.02}, "neighbours_ang": "2 Cu at 2.340, 4 Cu at 2.525, 3 Cu at 2.542, 2 Cu at 2.867", "move_off_the_site_ang": 0.08, "bader_charge_e": 0.42, "moment_muB": 2.94, "segregation_on_the_coarser_mesh_eV": 0.014}}, {"height_ang": -1.9, "segregation_energy_eV": {"r2SCAN": -0.009, "PBEsol": 0.007, "RPBE": 0.006}, "r2SCAN": {"without_the_guest": {"neighbours_ang": "4 Cu at 2.476, 2 Cu at 2.528, 4 Cu at 2.551, 1 Cu at 2.557, 2 Cu at 2.932", "bader_charge_e": 0.01}, "neighbours_ang": "2 Cu at 2.489, 2 Cu at 2.494, 2 Cu at 2.543, 2 Cu at 2.560, 3 Cu at 2.570, 2 Cu at 2.912", "move_off_the_site_ang": 0.01, "bader_charge_e": 0.46, "moment_muB": 3.01, "segregation_on_the_coarser_mesh_eV": 0.015}}, {"height_ang": -3.21, "segregation_energy_eV": {"r2SCAN": 0.002}, "r2SCAN": {"without_the_guest": {"neighbours_ang": "1 Cu at 2.465, 1 Cu at 2.514, 4 Cu at 2.520, 2 Cu at 2.528, 4 Cu at 2.551", "bader_charge_e": 0.0}, "neighbours_ang": "1 Cu at 2.470, 1 Cu at 2.518, 4 Cu at 2.530, 2 Cu at 2.540, 4 Cu at 2.559", "move_off_the_site_ang": 0.0, "bader_charge_e": 0.43, "moment_muB": 2.96, "segregation_on_the_coarser_mesh_eV": 0.0}}, {"height_ang": -9.52, "segregation_energy_eV": {"r2SCAN": -0.006}, "r2SCAN": {"without_the_guest": {"neighbours_ang": "12 Cu at 2.529", "bader_charge_e": 0.0}, "neighbours_ang": "2 Cu at 2.529, 10 Cu at 2.539", "move_off_the_site_ang": 0.0, "bader_charge_e": 0.43, "moment_muB": 2.97, "segregation_on_the_coarser_mesh_eV": -0.013}}, {"height_ang": 10.78, "role": "the reference", "stands_at_eV": 0.0, "r2SCAN": {"without_the_guest": {"neighbours_ang": "12 Cu at 2.529", "bader_charge_e": 0.0}, "neighbours_ang": "2 Cu at 2.528, 10 Cu at 2.539", "move_off_the_site_ang": 0.0, "bader_charge_e": 0.42, "moment_muB": 2.96}}], "relaxation_volume_at_the_reference_from_the_cell's_pressure_r2SCAN_ang3": 1.4, "clean_fault_r2SCAN": {"energy_mJ_per_m2": 772, "expansion_along_the_normal_ang": 0.07, "volume_for_each_site_ang3": 11.47}, "perfect_crystal_r2SCAN": {"space_group": "Fm-3m (225)", "unstrained_cell_to_which_the_indices_refer": {"a_ang": 3.576, "b_ang": 3.576, "c_ang": 3.576, "alpha": 90.0, "beta": 90.0, "gamma": 90.0}, "bulk_modulus_at_fixed_shape_and_sites_GPa": 162}, "structures_r2SCAN": {"about": "The atoms are those nearest the guest, in Å from it, with z along the fault's normal.", "cell_ang": [[5.057, -7.151, 0.0], [5.057, 7.151, 0.0], [0.0, -1.788, 21.56]], "at_a_height_of_-0.75_ang": ["Fe 0.000 0.000 0.000", "Cu 0.000 1.830 1.457", "Cu 0.000 -1.832 1.458", "Cu 1.265 1.790 -1.251", "Cu -1.265 1.790 -1.251", "Cu -1.264 -1.792 -1.253", "Cu 1.264 -1.792 -1.253", "Cu 2.540 -0.002 -0.100", "Cu -2.540 -0.002 -0.100", "Cu 0.000 0.000 -2.543", "Cu 1.255 -0.001 2.578", "Cu -1.255 -0.001 2.578", "Cu 2.510 1.782 1.401", "Cu -2.510 1.782 1.401", "Cu -2.509 -1.784 1.402", "Cu 2.509 -1.784 1.402", "Cu 0.000 3.568 -0.089", "Cu 0.000 -3.569 -0.089", "Cu 2.527 -0.001 -2.558", "Cu -2.527 -0.001 -2.558", "Cu 0.000 1.796 3.897", "Cu 0.000 -1.798 3.898", "Cu 3.794 1.791 -1.245", "Cu -3.794 1.791 -1.245", "Cu 2.529 3.575 -0.087", "Cu -2.529 3.575 -0.087", "Cu 1.262 1.786 -3.803", "Cu -1.262 1.786 -3.803", "Cu -1.262 -1.788 -3.803", "Cu 1.262 -1.788 -3.803"], "at_the_reference": ["Fe 0.000 0.000 0.000", "Cu 0.000 0.001 -2.528", "Cu 0.000 -0.001 2.528", "Cu 1.271 -1.795 -1.265", "Cu 1.271 1.795 1.265", "Cu -1.271 -1.795 -1.265", "Cu -1.271 1.795 1.265", "Cu 2.539 0.000 0.000", "Cu -2.539 0.000 0.000", "Cu 1.272 -1.796 1.267", "Cu 1.272 1.796 -1.267", "Cu -1.272 -1.796 1.267", "Cu -1.272 1.796 -1.267", "Cu 0.000 3.575 0.000", "Cu 0.000 -3.575 0.000", "Cu 2.529 0.000 -2.529", "Cu 2.529 0.000 2.529", "Cu -2.529 0.000 -2.529", "Cu -2.529 0.000 2.529", "Cu -2.528 -3.576 0.000", "Cu -2.528 3.576 0.000", "Cu 0.000 -3.575 2.532", "Cu 1.263 -1.785 -3.796", "Cu 1.263 1.785 3.796", "Cu 0.000 3.575 -2.532", "Cu 0.000 3.575 2.532", "Cu 0.000 -3.575 -2.532", "Cu -1.263 -1.785 -3.796", "Cu -1.263 1.785 3.796", "Cu 1.263 -1.786 3.797"]}, "run_times": ["r²SCAN relaxation of the perfect crystal, in the DFT code (1 atoms): 12 s on 8 vCPUs (AMD EPYC).", "r²SCAN single points of the perfect crystal, in the DFT code (17 atoms): 338 s on 8 vCPUs (AMD EPYC).", "r²SCAN relaxations and single points along a slip, in the DFT code (17 atoms): 1,095 s on 16 vCPUs (AMD EPYC).", "a search of a guest's sites and forms on the learned potential PET-MAD (136 atoms): 67 s on 16 vCPUs (AMD EPYC).", "r²SCAN runs of the wide cell without a guest, in the DFT code, 2 runs (136 atoms): 236 to 1,100 s each on 16 vCPUs (Intel Xeon).", "r²SCAN relaxation and single point of a guest at one site, in the DFT code (136 atoms): 4,374 s on 32 vCPUs (Intel Xeon).", "r²SCAN relaxation and single point of a guest at one site, in the DFT code, 4 runs (136 atoms): 83 to 154 s each on one H100.", "PBEsol search for the perfect crystal's volume, in the DFT code (1 atoms): 4 s on 8 vCPUs (AMD EPYC).", "PBEsol single points on r²SCAN's structures, in the DFT code, 3 runs (136 atoms): 792 to 1,608 s each on 16 vCPUs (AMD EPYC, AMD EPYC 9755, Intel Xeon 6975P-C).", "RPBE search for the perfect crystal's volume, in the DFT code (1 atoms): 6 s on 8 vCPUs (AMD EPYC).", "RPBE single points on r²SCAN's structures, in the DFT code (136 atoms): 1,492 s on 16 vCPUs (Intel Xeon).", "RPBE single points on r²SCAN's structures, in the DFT code, 2 runs (136 atoms): 36 to 37 s each on one H100."]}